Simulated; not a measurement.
{"material": "amorphous Si₇₂Sr₂₈ oxide", "family": "silicate, aluminate and oxynitride glasses", "design": {"Al": 0, "Mg": 0, "Sr": 28, "La": 0, "Y": 0, "Sc": 0, "Ta": 0, "Ti": 0, "nitrogen": 0}, "nominal_atomic_percent": {"Si": 26.47, "Sr": 10.29, "O": 63.23}, "method": "One small cell of this glass, which a learned potential quenched from the melt. r²SCAN in the DFT code relaxed the atoms without spin, in a cell whose volume the potential had set, and HSE06 was run on the result. A gap lies between a cell's highest filled and lowest empty levels at Γ, so tail and defect states count. The formation energy is from the elements' crystals and O₂ and N₂ molecules, with no correction. The quench is many orders of magnitude faster than any real melt's, and the glass has no hydrogen or pores, so a deposited film may be denser or lighter. This composition may crystallise or unmix when it is really melted.", "check_against_measurements": "None of these values has been checked against measurements.", "atoms_in_the_cell": {"O": 51, "Si": 21, "Sr": 9}, "shows_crystalline_order": false, "formation_energy_ev_per_atom": -3.043, "r2scan_gap_ev": 3.862, "hse06_gap_ev": 4.907, "relaxation": {"converged": true, "steps": 6, "energy_change_ev": -0.116, "largest_force_left_ev_per_angstrom": 0.055}, "structure_from_the_learned_potential": {"cubic_cell_side_angstrom": 10.734, "positions_angstrom": {"O": [[7.87, 2.889, 9.46], [5.151, 7.85, 1.699], [2.73, 8.413, 2.871], [1.615, 2.603, 6.725], [4.208, 9.999, 9.458], [8.128, 1.131, 5.276], [9.743, 5.993, 0.813], [9.47, 6.901, 7.063], [5.707, 7.797, 9.309], [1.14, 7.905, 6.387], [5.719, 1.895, 4.663], [7.581, 4.925, 1.84], [9.092, 8.32, 10.153], [0.697, 1.482, 3.034], [3.229, 1.341, 5.092], [2.177, 6.634, 0.246], [4.646, 8.862, 7.028], [3.454, 1.732, 10.159], [5.581, 4.032, 8.67], [9.279, 5.678, 3.673], [6.884, 9.195, 0.241], [3.47, 3.82, 1.142], [4.001, 1.332, 1.987], [0.909, 5.27, 6.36], [5.702, 1.395, 8.825], [10.027, 3.494, 7.492], [5.644, 2.875, 0.29], [0.108, 9.251, 4.321], [0.971, 8.801, 9.831], [3.18, 7.607, 8.78], [9.995, 0.116, 9.811], [0.817, 6.462, 8.636], [4.871, 7.583, 4.279], [7.717, 8.653, 8.206], [7.754, 8.445, 5.612], [3.543, 5.936, 2.612], [4.369, 3.413, 6.335], [6.777, 9.818, 2.875], [1.36, 10.639, 6.295], [7.609, 3.621, 4.078], [9.691, 3.287, 2.466], [10.576, 9.467, 1.366], [7.717, 7.523, 2.116], [3.347, 0.93, 7.66], [6.977, 3.195, 6.573], [9.853, 9.506, 6.839], [3.859, 3.657, 3.805], [0.012, 3.31, 4.856], [7.404, 6.528, 10.425], [1.455, 4.179, 2.844], [5.755, 5.622, 6.495]], "Si": [[5.691, 4.126, 7.02], [4.269, 2.584, 4.924], [3.05, 4.382, 2.611], [4.167, 2.336, 0.795], [6.596, 8.714, 1.756], [0.358, 6.635, 7.078], [8.629, 4.378, 3.02], [10.27, 9.433, 10.483], [0.348, 3.003, 3.297], [8.645, 8.38, 6.921], [7.408, 8.163, 9.776], [6.295, 2.776, 9.533], [4.039, 7.517, 2.903], [2.324, 1.184, 6.461], [4.176, 0.819, 9.019], [0.411, 3.659, 6.379], [8.214, 6.291, 1.132], [4.511, 8.635, 8.598], [0.452, 9.356, 5.858], [7.226, 2.43, 5.125], [1.761, 7.404, 9.662]], "Sr": [[7.105, 6.441, 4.608], [9.332, 4.871, 9.362], [4.604, 5.917, 10.635], [9.266, 10.657, 3.189], [5.87, 9.942, 5.133], [0.517, 7.148, 2.365], [9.022, 1.234, 7.999], [3.636, 6.823, 6.204], [2.096, 10.579, 2.058]]}}, "structure_relaxed_by_dft": {"cubic_cell_side_angstrom": 10.734, "positions_angstrom": {"O": [[7.873, 2.859, 9.448], [5.133, 7.863, 1.695], [2.712, 8.375, 2.895], [1.572, 2.62, 6.724], [4.195, 10.007, 9.471], [8.15, 1.158, 5.28], [9.729, 5.974, 0.828], [9.48, 6.908, 7.069], [5.69, 7.809, 9.319], [1.127, 7.924, 6.356], [5.736, 1.899, 4.683], [7.578, 4.918, 1.843], [9.093, 8.266, 10.152], [0.716, 1.499, 3.018], [3.232, 1.356, 5.123], [2.194, 6.615, 0.223], [4.66, 8.904, 7.037], [3.462, 1.731, 10.193], [5.591, 4.021, 8.684], [9.277, 5.683, 3.696], [6.907, 9.196, 0.241], [3.535, 3.796, 1.174], [4.018, 1.285, 1.999], [0.899, 5.294, 6.323], [5.682, 1.384, 8.804], [9.994, 3.531, 7.458], [5.68, 2.802, 0.293], [0.092, 9.291, 4.305], [0.967, 8.784, 9.838], [3.19, 7.618, 8.768], [9.954, 0.07, 9.793], [0.84, 6.462, 8.613], [4.884, 7.588, 4.28], [7.7, 8.643, 8.207], [7.76, 8.425, 5.615], [3.584, 5.917, 2.637], [4.38, 3.399, 6.36], [6.774, 9.801, 2.876], [1.329, 10.666, 6.279], [7.635, 3.624, 4.074], [9.712, 3.312, 2.444], [10.545, 9.439, 1.35], [7.713, 7.506, 2.095], [3.3, 0.929, 7.686], [6.983, 3.234, 6.561], [9.835, 9.509, 6.837], [3.878, 3.658, 3.838], [10.724, 3.328, 4.831], [7.384, 6.498, 10.41], [1.49, 4.181, 2.848], [5.715, 5.637, 6.539]], "Si": [[5.691, 4.135, 7.037], [4.288, 2.579, 4.952], [3.085, 4.371, 2.626], [4.203, 2.3, 0.83], [6.601, 8.708, 1.751], [0.365, 6.652, 7.069], [8.645, 4.395, 3.012], [10.25, 9.401, 10.468], [0.367, 3.014, 3.275], [8.639, 8.374, 6.929], [7.419, 8.146, 9.785], [6.305, 2.744, 9.523], [4.041, 7.515, 2.908], [2.302, 1.204, 6.467], [4.151, 0.828, 9.036], [0.38, 3.688, 6.353], [8.202, 6.276, 1.118], [4.51, 8.658, 8.604], [0.418, 9.382, 5.843], [7.245, 2.45, 5.132], [1.769, 7.402, 9.656]], "Sr": [[7.104, 6.419, 4.611], [9.339, 4.843, 9.385], [4.614, 5.946, 10.635], [9.254, 10.722, 3.111], [5.901, 9.948, 5.125], [0.453, 7.18, 2.392], [9.047, 1.218, 7.993], [3.638, 6.885, 6.201], [2.085, 10.554, 2.04]]}}, "run_times": ["a learned potential's quench at 7 K/ps in LAMMPS, 4 melts to a run, 4 runs (400 atoms): 3,514 to 3,549 s each on 4 vCPUs (AMD EPYC).", "a learned potential's quench of 6 small cells in LAMMPS (79 atoms): 183 s on 4 vCPUs (AMD EPYC).", "r²SCAN relaxation, 6 runs (79 to 81 atoms): 33 to 66 s each on 16 vCPUs (AMD EPYC).", "r²SCAN single point, 6 runs (79 to 81 atoms): 9 to 24 s each on 16 vCPUs (AMD EPYC, Intel Xeon).", "HSE06 single point, 6 runs (79 to 81 atoms): 21 to 32 s each on 16 vCPUs (AMD EPYC)."]}